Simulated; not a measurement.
{"property": "ideal tensile strength", "host": "TiN", "host_structure": "rock-salt", "load": "tension along [1 0 0]", "guest": "Mo on 1 of 8 Ti sites", "cell": "Ti7MoN8", "series": ["The ideal strength of rock-salt TiN in tension along [1 0 0], with a guest on 1 of 8 Ti sites", "The ideal strength of rock-salt TiN in tension along [1 0 0], by its share of Mo on Ti sites"], "definition": "The crystal is stretched along [1 0 0], which is z, with its atoms and the other five stresses relaxed. The x axis is along [0 1 0]. The guests form an ordered, neutral superlattice, whether or not so much would dissolve. Its planes of guests can set the peak, so a random solution's strength may be quite different. The ideal strength is the first peak of the true stress against the engineering strain, along a path that keeps the cell's periodicity and the symmetry that the load leaves. It is an upper bound for a crystal with no defects, and real ones usually fail far below it.", "method": "r²SCAN, PBEsol and RPBE each relaxed the crystal and followed its own path, in VASP 6.6.1 (a patched build), in a cell of 16 atoms with 729 k-points and Methfessel–Paxton smearing of 0.2 eV. All values are from plane waves to 600 eV and the PAW datasets Ti_sv_GW, Mo_sv_GW and N_GW_new. Stresses were corrected for the basis's Pulay stress. An optimiser of ours relaxed whatever the load's symmetry leaves free, until what was left should change the stress by about 1% or 0.02 GPa, though a point, even the peak, can be some 6% high where the crystal is about to give way. The highest point was then nudged, within that symmetry, and relaxed again more tightly. A fall of under 2% or 0.12 GPa isn't counted as a peak. The peak is the highest calculated point, so its strain can be off by half a step, and its stress can be about 2% low. The runs had no spin, and at the highest stress a start from parallel moments found no lower state. With no load, the cell was also relaxed from a shake, which found nothing over 0.015 eV lower. The pure host that it's compared with was followed in the same supercell, with only the symmetry of the guest's site, so that it too can give way by a soft phonon that those allow. The pure host's path, on its own usual k-mesh, was tested near its highest stress, and further back if it was unstable there. The test took the phonons by finite displacements (Phonopy), at the 16 wavevectors of a supercell of 32 atoms with 216 k-points, and long waves in every direction from the elastic constants under that stress. It misses instabilities at other wavevectors, and any that has healed by that strain. Wavevectors are in the conventional cell's reciprocal vectors. There is no spin–orbit coupling, zero-point motion or temperature.", "known_errors": "Values of this sort haven't been checked against measurements. In a sample of cases, a finer k-mesh with less smearing moved most peaks by under 1%, but several metals' by up to 7%. Where a curve pauses, the mesh can also decide whether that pause counts as the first peak, and so change the value severalfold. Single points in a second code, our DFT code, on the same structures gave most peak stresses within 2%, and all over 1 GPa within 6%. A metal's first slope is less certain than its peak. In tests of a metal with a guest, the finer mesh moved changes from the pure host of under 20% by up to 2 percentage points, so a smaller change means little.", "peak_stress_GPa": {"r2SCAN": 34.0, "PBEsol": 35.3, "RPBE": 28.2}, "strain_at_the_peak_percent": {"r2SCAN": 15.0, "PBEsol": 15.0, "RPBE": 12.5}, "how_the_path_ends": {"r2SCAN, PBEsol and RPBE": "The stress passes through a smooth peak."}, "earlier_instability": "Whether a distortion that the path forbids sets in earlier wasn't tested. In r²SCAN, in the pure host, the path becomes unstable at about 7.6% strain and 28.1 GPa, which is 83% of its highest stress of 34.1 in its own cell, by a soft phonon at q = (0.5, 0, -0.5). So the guest's cell may not reach its peak either.", "pure_host_peak_stress_on_the_same_k_points_GPa": {"r2SCAN": 34.0, "PBEsol": 35.5, "RPBE": 28.3}, "change_from_the_pure_host_percent": {"r2SCAN": 0.0}, "agreement_on_the_change": "Every method is within 2 percentage points of zero.", "unstrained_crystal": {"space_group": "Fm-3m (225)", "conventional_cell_to_which_the_indices_refer_as_a_mean_over_the_supercell": {"r2SCAN": {"a_ang": 4.241}, "PBEsol": {"a_ang": 4.213}, "RPBE": {"a_ang": 4.281}}, "volume_that_the_guest_adds_good_to_about_1_r2SCAN_ang3": 1.1, "structure_r2SCAN": {"cell_ang": [[4.241, 4.241, 0.0], [-4.241, 0.0, 4.241], [0.0, -4.241, 4.241]], "atoms_ang": ["N 2.121 2.121 2.121", "Ti 2.121 0.000 2.121", "N 0.000 -2.076 4.241", "Ti 0.000 2.121 2.121", "N -2.076 0.000 4.241", "Ti -2.121 -2.121 4.241", "N 0.000 0.000 6.317", "Ti 2.121 2.121 0.000", "N 0.000 0.000 2.165", "Ti 0.000 -2.121 2.121", "N 2.076 0.000 4.241", "Ti -2.121 0.000 2.121", "N 0.000 2.076 4.241", "Ti 0.000 0.000 4.241", "N -2.121 -2.121 6.362", "Mo 0.000 0.000 0.000"]}}, "path_r2SCAN": {"columns": ["strain_percent", "stress_GPa", "energy_meV_per_atom", "volume_change_percent", "strain_along_x_percent", "strain_along_y_percent", "the_Ti–N_bond_that_stretches_most_ang"], "rows": ["0.0 | 0.01 | 0.0 | 0.0 | 0.0 | 0.0 | 2.076", "1.0 | 5.5 | 1.7 | 0.6 | -0.2 | -0.2 | 2.098", "2.5 | 12.6 | 9.9 | 1.6 | -0.4 | -0.4 | 2.132", "5.0 | 21.8 | 35.6 | 3.3 | -0.8 | -0.8 | 2.189", "7.5 | 28.4 | 72.7 | 5.1 | -1.1 | -1.1 | 2.248", "10.0 | 32.2 | 116.9 | 6.7 | -1.5 | -1.5 | 2.308", "12.5 | 33.9 | 164.8 | 8.4 | -1.8 | -1.8 | 2.367", "15.0 | 34.0 | 213.5 | 10.1 | -2.2 | -2.2 | 2.419", "17.5 | 33.2 | 261.5 | 11.7 | -2.5 | -2.5 | 2.475"]}, "path_PBEsol_strain_percent_and_stress_GPa": "0.0 0.02; 1.0 5.9; 2.5 13.4; 5.0 23.2; 7.5 29.8; 10.0 33.6; 12.5 35.3; 15.0 35.3; 17.5 34.4", "path_RPBE_strain_percent_and_stress_GPa": "0.0 0.0; 1.0 4.83; 2.5 11.0; 5.0 19.0; 7.5 24.2; 10.0 27.1; 12.5 28.2; 15.0 28.0; 17.5 27.0", "at_the_highest_stress_r2SCAN": {"space_group": "I4/mmm (139)", "stresses_xx_yy_zz_yz_xz_xy_GPa_tension_positive": [-0.03, -0.03, 34.0, 0.0, 0.0, 0.0], "bonds_in_the_cell_with_their_lengths_unstrained_and_here_ang": ["2 Ti–N: 2.08 to 2.42", "12 Ti–N: 2.12 to 2.44", "2 Mo–N: 2.17 to 2.46", "16 Ti–N: 2.12 to 2.08", "4 Mo–N: 2.17 to 2.12", "8 Ti–N: 2.12 to 2.07", "4 Ti–N: 2.08 to 2.03"], "structure": {"cell_ang": [[4.15, 4.15, 0.0], [-4.15, 0.0, 4.877], [0.0, -4.15, 4.877]], "atoms_ang": ["N 2.075 2.075 2.439", "Ti 2.075 0.000 2.439", "N 0.000 -2.030 4.877", "Ti 0.000 2.075 2.439", "N -2.030 0.000 4.877", "Ti -2.075 -2.075 4.877", "N 0.000 0.000 7.297", "Ti 2.075 2.075 0.000", "N 0.000 0.000 2.458", "Ti 0.000 -2.075 2.439", "N 2.030 0.000 4.877", "Ti -2.075 0.000 2.439", "N 0.000 2.030 4.877", "Ti 0.000 0.000 4.877", "N -2.075 -2.075 7.316", "Mo 0.000 0.000 0.000"]}}, "run_times": ["r²SCAN relaxation of the crystal, in VASP, 2 runs (2 atoms): 29 to 165 s each on 16 vCPUs (AMD EPYC).", "r²SCAN relaxations of the crystal with its guest, in VASP, 2 runs (16 atoms): 4,291 to 5,427 s each on 32 vCPUs (AMD EPYC).", "r²SCAN relaxations along the path, in VASP, 8 runs (16 atoms): 392 to 2,646 s each on 32 vCPUs (AMD EPYC, Intel Xeon).", "r²SCAN relaxations along the path, in VASP (2 atoms): 440 s on 16 vCPUs (AMD EPYC).", "r²SCAN phonons and stiffness of the unstrained crystal, in VASP (32 atoms): 1,745 s on 32 vCPUs (AMD EPYC).", "r²SCAN phonons and stiffness of the strained crystal, in VASP, 3 runs (32 atoms): 2,077 to 3,383 s each on 32 vCPUs (AMD EPYC, Intel Xeon).", "r²SCAN relaxation of the crystal, in VASP (16 atoms): 122 s on 32 vCPUs (AMD EPYC).", "r²SCAN single point at the peak, and a trial of moments, in VASP (16 atoms): 880 s on 32 vCPUs (AMD EPYC).", "PBEsol relaxation of the crystal, in VASP, 2 runs (16 atoms): 176 to 198 s each on 32 vCPUs (AMD EPYC).", "PBEsol relaxations along the path, in VASP, 4 runs (16 atoms): 1,210 to 1,580 s each on 32 vCPUs (AMD EPYC, Intel Xeon).", "RPBE relaxation of the crystal, in VASP, 2 runs (16 atoms): 113 to 282 s each on 32 vCPUs (AMD EPYC).", "RPBE relaxations along the path, in VASP, 4 runs (16 atoms): 800 to 1,544 s each on 32 vCPUs (AMD EPYC, Intel Xeon)."]}